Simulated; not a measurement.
{"material": "amorphous Si₆₅La₃₅ oxide", "family": "silicate, aluminate and oxynitride glasses", "design": {"Al": 0, "Mg": 0, "Sr": 0, "La": 35, "Y": 0, "Sc": 0, "Ta": 0, "Ti": 0, "nitrogen": 0}, "nominal_atomic_percent": {"Si": 23.01, "La": 12.39, "O": 64.6}, "method": "One small cell of this glass, which a learned potential quenched from the melt. r²SCAN in the DFT code relaxed the atoms without spin, in a cell whose volume the potential had set, and HSE06 was run on the result. A gap lies between a cell's highest filled and lowest empty levels at Γ, so tail and defect states count. The formation energy is from the elements' crystals and O₂ and N₂ molecules, with no correction. The quench is many orders of magnitude faster than any real melt's, and the glass has no hydrogen or pores, so a deposited film may be denser or lighter. This composition may crystallise or unmix when it is really melted.", "check_against_measurements": "None of these values has been checked against measurements.", "atoms_in_the_cell": {"La": 10, "O": 53, "Si": 19}, "shows_crystalline_order": false, "formation_energy_ev_per_atom": -3.214, "r2scan_gap_ev": 4.048, "hse06_gap_ev": 5.819, "relaxation": {"converged": true, "steps": 8, "energy_change_ev": -0.158, "largest_force_left_ev_per_angstrom": 0.032}, "structure_from_the_learned_potential": {"cubic_cell_side_angstrom": 10.688, "positions_angstrom": {"La": [[0.138, 10.656, 9.116], [8.295, 6.42, 7.804], [5.308, 7.109, 5.35], [4.76, 7.896, 9.438], [0.946, 4.879, 4.6], [9.36, 8.564, 4.329], [3.194, 2.331, 6.452], [0.163, 7.619, 0.484], [5.901, 3.558, 10.065], [4.929, 4.388, 2.748]], "O": [[1.12, 9.912, 0.478], [9.111, 9.495, 10.293], [2.61, 3.345, 3.218], [4.845, 10.198, 8.48], [6.261, 0.629, 3.491], [0.528, 8.256, 8.925], [8.86, 6.442, 10.352], [9.009, 8.548, 1.96], [3.888, 7.017, 7.392], [9.892, 3.341, 0.724], [9.273, 6.017, 4.876], [6.405, 8.428, 7.494], [1.682, 2.548, 0.718], [7.887, 3.668, 5.166], [8.397, 1.823, 2.359], [9.764, 7.996, 6.773], [6.549, 8.701, 4.309], [2.34, 0.57, 8.539], [0.787, 3.209, 6.439], [2.832, 4.96, 8.64], [2.484, 0.736, 2.284], [2.817, 6.988, 10.36], [2.581, 0.499, 5.412], [2.925, 4.902, 5.963], [3.893, 4.636, 0.408], [5.752, 10.578, 5.983], [6.781, 5.57, 3.832], [0.485, 2.887, 9.108], [2.95, 8.553, 4.665], [6.424, 6.162, 9.429], [7.159, 10.539, 1.176], [5.946, 2.377, 1.534], [5.16, 3.351, 5.281], [7.728, 2.277, 9.663], [0.272, 2.34, 2.912], [6.452, 5.295, 6.664], [2.939, 8.787, 2.029], [7.413, 0.212, 8.006], [1.423, 9.223, 6.718], [6.907, 8.035, 0.441], [9.544, 4.558, 7.765], [4.408, 2.01, 9.113], [1.177, 5.005, 10.677], [6.758, 2.722, 7.322], [9.393, 1.867, 7.626], [1.275, 6.529, 6.986], [8.287, 10.445, 5.017], [6.716, 5.278, 1.089], [3.667, 10.433, 0.041], [9.232, 4.283, 3.058], [1.321, 6.887, 3.148], [3.961, 6.594, 3.352], [0.619, 9.66, 4.264]], "Si": [[2.769, 5.86, 7.259], [8.06, 9.228, 0.806], [9.561, 2.9, 2.256], [2.747, 7.689, 3.25], [6.511, 3.766, 6.065], [1.897, 9.756, 5.213], [0.583, 7.986, 7.343], [7.823, 1.788, 8.153], [10.393, 3.217, 7.656], [2.754, 5.385, 10.249], [6.161, 10.028, 7.461], [6.738, 10.286, 4.664], [6.904, 1.189, 2.097], [8.231, 4.961, 4.205], [1.829, 2.228, 2.334], [3.762, 0.557, 9.266], [7.305, 6.422, 0.139], [0.605, 3.467, 10.615], [2.526, 10.165, 1.238]]}}, "structure_relaxed_by_dft": {"cubic_cell_side_angstrom": 10.688, "positions_angstrom": {"La": [[0.095, 10.654, 9.125], [8.34, 6.416, 7.761], [5.318, 7.128, 5.287], [4.794, 7.874, 9.403], [0.885, 4.896, 4.639], [9.346, 8.672, 4.365], [3.234, 2.317, 6.488], [0.143, 7.629, 0.502], [5.927, 3.532, 10.025], [4.937, 4.386, 2.703]], "O": [[1.077, 9.956, 0.48], [9.086, 9.462, 10.285], [2.609, 3.332, 3.221], [4.817, 10.178, 8.484], [6.238, 0.684, 3.489], [0.538, 8.256, 8.939], [8.878, 6.436, 10.369], [9.019, 8.529, 1.962], [3.9, 6.997, 7.363], [9.881, 3.41, 0.753], [9.224, 6.015, 4.955], [6.402, 8.452, 7.461], [1.655, 2.547, 0.741], [7.868, 3.651, 5.142], [8.37, 1.872, 2.356], [9.829, 8.033, 6.75], [6.547, 8.767, 4.323], [2.296, 0.552, 8.568], [0.815, 3.167, 6.504], [2.894, 4.898, 8.601], [2.428, 0.729, 2.311], [2.853, 6.944, 10.309], [2.67, 0.468, 5.446], [2.91, 4.923, 5.923], [3.883, 4.582, 0.395], [5.715, 10.636, 5.991], [6.765, 5.585, 3.828], [0.432, 2.84, 9.146], [3.008, 8.535, 4.633], [6.455, 6.146, 9.408], [7.19, 10.528, 1.209], [5.93, 2.352, 1.483], [5.164, 3.361, 5.324], [7.77, 2.238, 9.67], [0.246, 2.385, 2.933], [6.502, 5.326, 6.632], [2.845, 8.772, 1.994], [7.376, 0.227, 8.008], [1.544, 9.168, 6.739], [6.903, 8.016, 0.443], [9.532, 4.514, 7.771], [4.385, 1.994, 9.039], [1.186, 4.99, 10.617], [6.787, 2.773, 7.359], [9.395, 1.829, 7.596], [1.276, 6.496, 7.031], [8.256, 10.534, 5.028], [6.729, 5.245, 1.068], [3.648, 10.478, 0.07], [9.226, 4.334, 3.08], [1.322, 6.859, 3.183], [3.969, 6.589, 3.274], [0.68, 9.663, 4.291]], "Si": [[2.787, 5.841, 7.246], [8.058, 9.201, 0.822], [9.536, 2.947, 2.276], [2.742, 7.669, 3.228], [6.526, 3.785, 6.075], [1.965, 9.73, 5.23], [0.631, 7.981, 7.353], [7.834, 1.783, 8.153], [10.386, 3.181, 7.672], [2.771, 5.343, 10.211], [6.134, 10.047, 7.447], [6.71, 10.354, 4.674], [6.895, 1.196, 2.088], [8.205, 4.977, 4.236], [1.8, 2.232, 2.356], [3.737, 0.545, 9.271], [7.317, 6.403, 0.126], [0.585, 3.466, 10.631], [2.485, 10.183, 1.238]]}}, "run_times": ["a learned potential's quench at 7 K/ps in LAMMPS, 4 melts to a run, 4 runs (401 to 404 atoms): 3,868 to 3,983 s each on 4 vCPUs (AMD EPYC).", "a learned potential's quench of 6 small cells in LAMMPS (79 atoms): 225 s on 4 vCPUs (AMD EPYC).", "r²SCAN relaxation, 6 runs (79 to 82 atoms): 27 to 61 s each on 16 vCPUs (AMD EPYC, Intel Xeon).", "r²SCAN single point, 6 runs (79 to 82 atoms): 8 to 36 s each on 16 vCPUs (AMD EPYC, Intel Xeon).", "HSE06 single point, 6 runs (79 to 82 atoms): 58 to 139 s each on 16 vCPUs (AMD EPYC, Intel Xeon)."]}